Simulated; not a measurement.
{"title": "Electromigration barriers: the V antisite with a vacancy in Al3V", "crystal": {"formula": "Al3V", "structure": "D022", "space group": "I4/mmm (139)", "r²SCAN conventional cell's edges in Å, and its angles": [3.745, 3.745, 8.241, 90.0, 90.0, 90.0]}, "method": "Plane-wave PAW DFT in our DFT code, in a periodic cell of 108 sites, at the perfect crystal's lattice at 0 K, with no spin–orbit coupling or zero-point energy. The learned potential PET-MAD proposed the starting structures, and gives none of the values. Structures and vibrations are r²SCAN's, without spin, with 0.25 eV of Gaussian smearing and k-points about 0.25 Å⁻¹ apart. Energies are single points on an interpolated mesh that is three times as fine, extrapolated from 0.15 eV of smearing to none, each with a search for lower electronic and magnetic states at 0.40 Å⁻¹. PBEsol and RPBE take those structures, scaled to their own volumes of the crystal. The smooth cutoff's middle is 390 eV in r²SCAN and 360 eV in the others. Each energy is corrected to zero pressure, by r²SCAN's stress and bulk modulus.", "lab_check": "This method missed its lab check. The main method differed from the measured values of 12 energies of vacancies' formation and migration by 12% on average; 5 elements' activation energies of self-diffusion by 3% on average; 5 elements' diffusion coefficients at high temperatures by a factor of 6.9 on average (all too low); 7 tracers' activation energies in compounds by 27% on average (5 too high); and 4 tracers' diffusion coefficients in compounds by a factor of 110 on average (all too low). Those are in Al, Co, Cu, Mo, MoSi2, Ni2Si, Ni3Al, NiAl, TiAl and W, and we found no firm value for Ru, Rh or Ir. Only the compounds' tracers were outside our limits. Compounds were taken as exactly stoichiometric, though a slight excess of one element can move their energies by more than these misses.", "our_tests": "In r²SCAN, in five or six crystals of high symmetry, cells of over twice the size moved 24 single defects' formation energies by 2% on average (0.13 eV at most), and 10 vacancies' barriers by 2% (0.08 eV). One of those cells' 9 searches for an interstitial missed its lowest form, by 0.2 eV. Denser k-points moved such energies by under 1% on average, and prefactors by up to threefold. A second search, on another potential, repeated 20 of 20 defects' barriers, and VASP's single points differed on 13 by under 1% on average (0.04 eV at most). A search can still miss a lower form or route. ", "about": "As this defect travels it carries 2 Al atoms the other way and 1 V atom with it. A migration barrier is the highest saddle of the lowest route found on which the defect advances without end, over the lowest form that has the same atoms, which needn't lie on that route. How much it carries depends on its number too, so the activation energy adds its formation energy, with atoms taken from or given to the bulk. That is an effective energy at 300 °C, with the chemical potentials that the bulk's single defects set at the exact composition. Rates are from classical harmonic transition-state theory, with the forms in equilibrium with each other, and are poor for barriers under about 0.15 eV. All methods use r²SCAN's vibrations of all the free atoms, in which any mode under 1.0 THz counts as that, but for a saddle's unstable one. Diffusion is that of a walk on the listed hops. A hop with no prefactor of its own takes that of r²SCAN's limiting one, and a form with no vibrations of its own takes the entropy of r²SCAN's lowest. The walk's count of parallel paths can be threefold off. The temperatures stand for a working chip, an accelerated test and the hottest step in making its wiring, at zero pressure. The current's force isn't calculated here. Lengths are in Å, volumes in Å³, charges in e and moments in μB. Bader charges are rough, and are left out where the program found their basins unstable.", "search": {"about": "The potential tried hops of near atoms of either element into an empty site, and of two in a chain where one alone fell back. The defect had to stay within about 5 Å across, with at most three further misplaced atoms or empty sites. It sought no saddle over 7 eV. r²SCAN screened the likely hops by single points, and refined the lowest routes by climbing-image elastic bands.", "on the potential": {"forms": 110, "elastic bands": 101}, "in r²SCAN": {"single points": 30, "relaxations": 7, "elastic bands": 6}}, "effective formation energy of its lowest form, eV": {"r²SCAN": 3.07, "PBEsol": 2.8, "RPBE": 2.53, "spread": "0.54 eV, or 19% of their mean size"}, "binding energy of form 1 against its parts far apart (Al vacancy and V on Al's site), in eV, positive if bound": {"r²SCAN": 0.25, "PBEsol": 0.28, "RPBE": 0.26}, "supercell": [[0.0, -11.2342, 0.0], [-11.2342, 0.0, 0.0], [5.6171, -5.6171, -12.3617]], "perfect crystal, in r²SCAN": {"Al": {}, "V": {}}, "forms, with energies over each method's lowest": [{"form": 1, "energy, eV": {"r²SCAN": 0.0, "PBEsol": 0.0, "RPBE": 0.0}, "in r²SCAN": {"parts": [{"part": "Al vacancy", "site's multiplicity and symmetry": "2, 4/mmm", "neighbours": {"Al": "2 at 2.66, 2 at 2.70, 4 at 2.73", "V": "4 at 2.72"}, "neighbours in the perfect cell": {"V": "4 at 2.65", "Al": "8 at 2.78"}}, {"part": "V on Al's site", "site's multiplicity and symmetry": "2, 4/mmm", "neighbours": {"V": "2 at 2.63, 2 at 2.69", "Al": "2 at 2.69, 4 at 2.75, 2 at 2.77"}, "moment": -0.37}], "the parts' distances from each other, from an antisite's lattice site": [3.74], "structure": {"elements, in order": "Al79V28", "positions": [[-1.8297, -11.234, -6.0572], [-3.7421, -9.3629, -6.1349], [1.8328, -11.2342, -6.0975], [0.006, -9.372, -6.1123], [-7.5282, -11.2343, -4.1207], [-5.6134, -11.2342, -6.1316], [-7.4957, -9.3652, -6.1741], [-5.6146, -9.3648, -0.0157], [-3.7422, -9.3633, -2.1062], [-5.6214, -7.4862, -2.0544], [-3.7555, -7.4639, -4.1204], [-1.8696, -7.481, -6.1775], [-3.7488, -5.6172, -6.1894], [-1.8674, -9.3677, -0.0436], [0.0059, -9.3723, -2.1289], [-1.8697, -7.4811, -2.0636], [0.0071, -7.505, -4.1204], [1.8731, -7.4849, -6.1809], [0.0049, -5.6171, -6.1844], [-9.3686, -9.3692, -0.0316], [-7.4955, -9.3653, -2.0671], [-9.3611, -7.4849, -2.0603], [-7.4894, -7.4762, -4.1205], [-5.6215, -7.4862, -6.1868], [-7.4898, -5.617, -6.1921], [-1.8673, -13.1007, -8.1978], [-0.0013, -13.1102, -10.2906], [-1.8736, -11.2341, -10.2813], [-5.6174, -5.6171, 0.0134], [-3.7487, -5.6171, -2.0517], [-5.6213, -3.7479, -2.0544], [-3.7553, -3.7701, -4.1208], [-1.8697, -3.7532, -6.1776], [-3.742, -13.1052, -6.135], [1.8655, -13.0993, -8.2096], [3.7442, -13.1088, -10.2996], [1.8731, -11.2343, -10.2887], [-1.8725, -5.6171, 0.0015], [0.0048, -5.617, -2.0567], [-1.8697, -3.7531, -2.0636], [0.007, -3.729, -4.1206], [1.8731, -3.7492, -6.1809], [0.0058, -13.0963, -6.1123], [-5.6145, -13.1036, -8.2255], [-3.742, -13.1085, -10.2934], [-5.6164, -11.2342, -10.2916], [-9.3609, -5.6171, 0.0083], [-7.4899, -5.617, -2.049], [-9.3612, -3.7491, -2.0603], [-7.4893, -3.7578, -4.1205], [-5.6213, -3.7479, -6.1868], [-7.4956, -13.1033, -6.1742], [-1.8673, -9.3676, -8.1977], [-0.0012, -9.3582, -10.2906], [-1.8729, -7.4917, -10.3033], [-5.6146, -1.8695, -0.0159], [-3.742, -1.8708, -2.1062], [-5.6131, -11.2342, -2.1096], [1.8656, -9.3691, -8.2098], [3.7441, -9.3596, -10.2996], [1.8751, -7.4914, -10.3095], [-1.8674, -1.8665, -0.0435], [0.0057, -1.8618, -2.129], [-1.8303, -11.234, -2.1838], [-5.6146, -9.3647, -8.2255], [-3.742, -9.3599, -10.2934], [-5.6184, -7.493, -10.3124], [-9.3687, -1.8651, -0.0315], [-7.4955, -1.869, -2.0671], [-9.4013, -11.2342, -2.1436], [-1.8724, -5.6171, -8.2427], [0.0007, -5.6171, -10.3113], [-1.873, -14.9767, -10.3033], [1.8734, -5.617, -8.2495], [3.7435, -5.617, -10.3217], [1.8751, -14.9769, -10.3095], [-5.6174, -5.6171, -8.2546], [-3.744, -5.6171, -10.3142], [-5.6183, -14.9753, -10.3124], [-3.7433, -11.2341, -8.2175], [-0.0084, -11.2342, -8.199], [3.7503, -11.2342, -8.2318], [-5.623, -9.3498, -4.1207], [-3.7463, -7.492, -8.2412], [-1.9217, -9.3023, -4.1207], [0.0008, -7.4863, -8.2471], [1.9198, -9.3071, -4.1206], [3.746, -7.4882, -8.2536], [-7.4882, -7.4883, 0.0123], [-5.6205, -5.617, -4.1206], [-3.7462, -3.7422, -8.2411], [-3.7463, -7.492, 0.0], [-1.8671, -5.6171, -4.1206], [0.0007, -3.7479, -8.2472], [0.0007, -7.4863, 0.0059], [1.87, -5.617, -4.1206], [3.746, -3.7459, -8.2536], [-7.4882, -3.7459, 0.0123], [-5.623, -1.8845, -4.1207], [-3.7463, -3.7422, 0.0], [-1.9215, -1.9315, -4.1207], [0.0007, -3.7479, 0.0059], [1.9197, -1.927, -4.1206], [-7.4839, -0.0001, -0.0094], [-3.7434, 0.0, -0.0233], [-0.0084, 0.0, -0.0422], [-3.7037, -11.2342, -4.121]]}}}, {"form": 2, "energy, eV": {"r²SCAN": 0.2, "PBEsol": 0.21, "RPBE": 0.2}, "in r²SCAN": {"parts": [{"part": "Al vacancy", "site's multiplicity and symmetry": "2, 4/mmm"}, {"part": "V on Al's site", "site's multiplicity and symmetry": "2, 4/mmm", "moment": -0.91}], "the parts' distances from each other, from an antisite's lattice site": [5.3]}}, {"form": 3, "energy, eV": {"r²SCAN": 0.43, "PBEsol": 0.51, "RPBE": 0.48}, "in r²SCAN": {"parts": [{"part": "Al vacancy", "site's multiplicity and symmetry": "2, 4/mmm"}, {"part": "V on Al's site", "site's multiplicity and symmetry": "4, -4m2", "moment": -1.39}], "the parts' distances from each other, from an antisite's lattice site": [2.78]}}, {"form": 4, "energy, eV": {"r²SCAN": 0.45, "PBEsol": 0.42, "RPBE": 0.45}, "in r²SCAN": {"parts": [{"part": "Al vacancy", "site's multiplicity and symmetry": "4, -4m2"}, {"part": "V on Al's site", "site's multiplicity and symmetry": "4, -4m2", "moment": -1.05}], "the parts' distances from each other, from an antisite's lattice site": [3.74]}}, {"form": 5, "energy, eV": {"r²SCAN": 0.46, "PBEsol": 0.44, "RPBE": 0.47}, "in r²SCAN": {"parts": [{"part": "Al vacancy", "site's multiplicity and symmetry": "4, -4m2"}, {"part": "V on Al's site", "site's multiplicity and symmetry": "2, 4/mmm", "moment": -0.65}], "the parts' distances from each other, from an antisite's lattice site": [2.78]}}, {"form": 6, "energy, eV": {"r²SCAN": 0.63, "PBEsol": 0.71, "RPBE": 0.72}, "in r²SCAN": {"parts": [{"part": "Al vacancy", "site's multiplicity and symmetry": "4, -4m2"}, {"part": "V on Al's site", "site's multiplicity and symmetry": "4, -4m2", "moment": 1.47}], "the parts' distances from each other, from an antisite's lattice site": [2.65]}}], "hops, with energies likewise": [{"hop": 1, "from form": 5, "to form": 5, "moves": ["Al goes 2.26 Å along about ⟨1-10⟩, from Al's site to Al's site"], "saddle, eV": {"r²SCAN": 0.92, "PBEsol": 0.8, "RPBE": 0.82}}, {"hop": 2, "from form": 6, "to form": 6, "moves": ["V goes 2.05 Å along about ⟨1-10⟩, from Al's site to Al's site"], "saddle, eV": {"r²SCAN": 0.72, "PBEsol": 0.89, "RPBE": 0.85}}, {"hop": 3, "from form": 5, "to form": 1, "moves": ["Al goes 2.56 Å along about ⟨201⟩, from Al's site to Al's site"], "saddle, eV": {"r²SCAN": 1.14, "PBEsol": 1.02, "RPBE": 1.0}}, {"hop": 4, "from form": 3, "to form": 5, "moves": ["V goes 2.62 Å along about ⟨20-1⟩, from Al's site to Al's site"], "saddle, eV": {"r²SCAN": 1.17, "PBEsol": 1.09, "RPBE": 1.08}}, {"hop": 5, "from form": 4, "to form": 6, "moves": ["Al goes 2.27 Å along about ⟨1-10⟩, from Al's site to Al's site"], "saddle, eV": {"r²SCAN": 1.14, "PBEsol": 1.07, "RPBE": 1.07}, "r²SCAN Vineyard prefactor from form 1, THz": 14.0}, {"hop": 6, "from form": 4, "to form": 3, "moves": ["Al goes 2.55 Å along about ⟨20-1⟩, from Al's site to Al's site"], "saddle, eV": {"r²SCAN": 1.37, "PBEsol": 1.28, "RPBE": 1.24}, "r²SCAN Vineyard prefactor from form 1, THz": 8.1}], "directions": {"in the basal plane": {"the hops in one period of r²SCAN's route, each in some orientation and sense": [5, 2, 5, 5, 2, 5], "limiting hop": {"r²SCAN": 5, "PBEsol": 5, "RPBE": 5}, "migration barrier, eV": {"r²SCAN": 1.14, "PBEsol": 1.07, "RPBE": 1.07, "spread": "0.07 eV, or 6% of their mean size"}, "form 1 isn't on this route, whose barrier from its own lowest form is, in eV": {"r²SCAN": 0.69, "PBEsol": 0.65, "RPBE": 0.62}, "activation energy, with its formation, eV": {"r²SCAN": 4.21, "PBEsol": 3.88, "RPBE": 3.61, "spread": "0.60 eV, or 16% of their mean size"}, "r²SCAN migration volume": 1.4, "rates": {"r²SCAN unstable mode, i THz": 4.0, "r²SCAN Vineyard prefactor from form 1, in the fixed cell, THz": 14.0, "prefactor with thermal expansion, as used, THz": 21.0, "log10 of the passages over one such saddle each way, per second, over the number of defects in the lowest form": {"100 °C": {"r²SCAN": -2.1, "PBEsol": -1.1, "RPBE": -1.1, "spread": 1.0}, "300 °C": {"r²SCAN": 3.3, "PBEsol": 3.9, "RPBE": 3.9, "spread": 0.6}, "400 °C": {"r²SCAN": 4.8, "PBEsol": 5.3, "RPBE": 5.3, "spread": 0.5}}}, "log10 of the defect's own diffusion coefficient at 300 °C, in cm²/s": {"r²SCAN": -12.5, "PBEsol": -11.8, "RPBE": -11.9}, "limiting saddle, in r²SCAN": {"moving atoms": [{"element": "Al", "off the straight line": 0.02, "neighbours": {"V": "2 at 2.54, 1 at 2.83", "Al": "1 at 2.54, 1 at 2.57, 1 at 2.80, 1 at 2.84, 1 at 2.86"}}], "structure": {"elements, in order": "Al79V28", "positions": [[-3.7427, -11.2302, -4.1772], [-3.7323, -9.3762, -6.1862], [0.0003, -11.234, -4.0055], [0.9928, -10.3269, -6.1605], [-7.5553, -11.2322, -4.1369], [-5.6584, -11.2288, -6.1641], [-7.5839, -9.4339, -6.191], [-5.62, -9.3629, -0.0005], [-3.7632, -9.3785, -2.0626], [-5.6166, -7.4878, -2.0697], [-3.7501, -7.4993, -4.1544], [-1.76, -7.6123, -6.2026], [-3.7204, -5.6496, -6.1887], [-1.8752, -9.3564, 0.0118], [0.0123, -9.3593, -2.0312], [-1.8821, -7.497, -2.0678], [0.0052, -7.5368, -4.1431], [1.7842, -7.5832, -6.1984], [0.0077, -5.6424, -6.1874], [-9.3586, -9.3598, 0.0148], [-7.4897, -9.3555, -2.0475], [-9.3589, -7.4839, -2.0467], [-7.495, -7.4892, -4.1422], [-5.6408, -7.5203, -6.184], [-7.5201, -5.6426, -6.1842], [-1.8582, -13.086, -8.1602], [-0.0163, -13.1177, -10.3091], [-1.8727, -11.2372, -10.3235], [-5.6162, -5.6173, -0.0114], [-3.7458, -5.6181, -2.0814], [-5.615, -3.7457, -2.0757], [-3.7436, -3.7394, -4.1621], [-1.842, -3.7373, -6.1961], [-3.7059, -13.0555, -6.1781], [1.8704, -13.0669, -8.2131], [3.7506, -13.0987, -10.2925], [1.8695, -11.2442, -10.3204], [-1.8722, -5.6203, -0.0105], [-0.003, -5.6278, -2.0725], [-1.8756, -3.7491, -2.0707], [0.0014, -3.7513, -4.1348], [1.8625, -3.731, -6.1809], [0.0855, -13.018, -6.158], [-5.6183, -13.096, -8.2056], [-3.732, -13.1106, -10.2851], [-5.6164, -11.2318, -10.297], [-9.3638, -5.6165, 0.0006], [-7.4883, -5.6175, -2.0667], [-9.3643, -3.7542, -2.0584], [-7.4957, -3.7477, -4.1382], [-5.6392, -3.7128, -6.1799], [-7.604, -13.01, -6.1713], [-1.8237, -9.3695, -8.2087], [-0.0198, -9.3495, -10.3274], [-1.8675, -7.4789, -10.3012], [-5.6232, -1.8668, -0.0144], [-3.7574, -1.8608, -2.0721], [-5.6337, -11.2358, -2.0761], [1.8718, -9.3489, -8.3691], [3.7573, -9.3612, -10.3195], [1.8714, -7.4715, -10.3254], [-1.8726, -1.8712, 0.0005], [0.0125, -1.8801, -2.0374], [-1.8858, -11.2317, -2.0259], [-5.6176, -9.3597, -8.2272], [-3.7293, -9.3514, -10.2916], [-5.6169, -7.487, -10.2938], [-9.3577, -1.8741, 0.0117], [-7.4982, -1.8823, -2.0621], [-9.349, -11.2354, -2.0304], [-1.8663, -5.6215, -8.2326], [0.0022, -5.6104, -10.3068], [-1.8724, -14.9766, -10.2867], [1.8764, -5.6127, -8.24], [3.7489, -5.6116, -10.2962], [1.8756, -14.9667, -10.2931], [-5.6183, -5.6146, -8.2165], [-3.7456, -5.6147, -10.2902], [-5.6175, -14.9714, -10.2852], [-3.7028, -11.2175, -8.186], [-0.048, -11.2545, -8.28], [3.7574, -11.2196, -8.2797], [-5.6396, -9.3642, -4.1148], [-3.7454, -7.4892, -8.2527], [-1.8974, -9.4179, -4.1339], [0.0169, -7.4543, -8.3017], [1.9009, -9.3259, -4.0161], [3.7425, -7.4937, -8.2516], [-7.4891, -7.4859, 0.005], [-5.6172, -5.6208, -4.1302], [-3.7397, -3.7386, -8.2359], [-3.7453, -7.4887, -0.0088], [-1.8663, -5.632, -4.1283], [0.0118, -3.7413, -8.2481], [-0.0026, -7.4865, 0.0096], [1.8619, -5.6286, -4.1198], [3.7391, -3.7327, -8.2396], [-7.4896, -3.7476, -0.0057], [-5.6289, -1.8655, -4.1167], [-3.7415, -3.7431, -0.0236], [-1.858, -1.8247, -4.1726], [-0.0036, -3.7477, 0.0], [1.8658, -1.9151, -4.0547], [-7.4902, 0.0026, 0.0082], [-3.7443, 0.0026, -0.005], [-0.0025, -0.0002, 0.0209], [-1.7295, -11.1167, -6.1524]]}}}, "along c": {"the hops in one period of r²SCAN's route, each in some orientation and sense": [6, 4, 3, 3, 1, 4, 6, 5, 5], "limiting hop": {"r²SCAN": 6, "PBEsol": 6, "RPBE": 6}, "migration barrier, eV": {"r²SCAN": 1.37, "PBEsol": 1.28, "RPBE": 1.24, "spread": "0.13 eV, or 10% of their mean size"}, "activation energy, with its formation, eV": {"r²SCAN": 4.44, "PBEsol": 4.09, "RPBE": 3.78, "spread": "0.66 eV, or 16% of their mean size"}, "r²SCAN migration volume": 3.6, "rates": {"r²SCAN unstable mode, i THz": 4.8, "r²SCAN Vineyard prefactor from form 1, in the fixed cell, THz": 8.1, "prefactor with thermal expansion, as used, THz": 25.0, "log10 of the passages over one such saddle each way, per second, over the number of defects in the lowest form": {"100 °C": {"r²SCAN": -5.2, "PBEsol": -3.9, "RPBE": -3.4, "spread": 1.8}, "300 °C": {"r²SCAN": 1.3, "PBEsol": 2.1, "RPBE": 2.4, "spread": 1.1}, "400 °C": {"r²SCAN": 3.1, "PBEsol": 3.8, "RPBE": 4.1, "spread": 1.0}}}, "log10 of the defect's own diffusion coefficient at 300 °C, in cm²/s": {"r²SCAN": -13.8, "PBEsol": -13.0, "RPBE": -12.7}, "limiting saddle, in r²SCAN": {"moving atoms": [{"element": "Al", "off the straight line": 0.07, "neighbours": {"Al": "2 at 2.45, 1 at 2.95", "V": "2 at 2.51, 1 at 2.81"}}], "structure": {"elements, in order": "Al79V28", "positions": [[-3.7142, -11.2342, -4.1669], [-3.7202, -9.3969, -6.1757], [0.9197, -11.2342, -5.203], [-0.0183, -9.2078, -6.2216], [-7.5648, -11.2342, -4.1251], [-5.6549, -11.2342, -6.1598], [-7.6073, -9.4702, -6.1611], [-5.6133, -9.3669, -0.0008], [-3.7469, -9.3893, -2.0686], [-5.6051, -7.4951, -2.0534], [-3.7511, -7.5035, -4.137], [-1.9136, -7.4419, -6.1967], [-3.808, -5.6171, -6.1906], [-1.8643, -9.3655, -0.0228], [0.0199, -9.3703, -2.1093], [-1.8725, -7.4879, -2.0662], [0.005, -7.4698, -4.1141], [1.9133, -7.466, -6.1698], [0.0113, -5.6171, -6.1918], [-9.3644, -9.3649, -0.0176], [-7.4904, -9.3626, -2.0486], [-9.3556, -7.4698, -2.0459], [-7.4647, -7.4742, -4.1164], [-5.6462, -7.5503, -6.1826], [-7.4539, -5.6171, -6.1856], [-1.884, -13.1021, -8.1904], [-0.0107, -13.118, -10.2901], [-1.8736, -11.2342, -10.2974], [-5.6072, -5.6171, 0.0131], [-3.7459, -5.6171, -2.0669], [-5.6051, -3.7391, -2.0534], [-3.7511, -3.7307, -4.137], [-1.9136, -3.7923, -6.1967], [-3.7203, -13.0715, -6.1757], [1.8725, -13.0595, -8.187], [3.7455, -13.1017, -10.2959], [1.872, -11.2342, -10.2745], [-1.8758, -5.6171, 0.0061], [-0.0014, -5.6171, -2.0495], [-1.8725, -3.7463, -2.0662], [0.005, -3.7644, -4.1141], [1.9132, -3.7682, -6.1698], [-0.0183, -13.2606, -6.2216], [-5.619, -13.1023, -8.2194], [-3.7386, -13.1156, -10.2961], [-5.6191, -11.2342, -10.2945], [-9.3584, -5.6171, 0.0101], [-7.4709, -5.6171, -2.0461], [-9.3556, -3.7644, -2.0459], [-7.4647, -3.76, -4.1164], [-5.6462, -3.6839, -6.1826], [-7.6072, -12.9982, -6.1611], [-1.8841, -9.3663, -8.1904], [-0.0108, -9.3504, -10.2901], [-1.8753, -7.4878, -10.3019], [-5.6133, -1.8673, -0.0008], [-3.7469, -1.8449, -2.0686], [-5.6267, -11.2342, -2.0748], [1.8725, -9.4089, -8.1871], [3.7455, -9.3667, -10.2959], [1.8824, -7.5008, -10.2968], [-1.8643, -1.8687, -0.0228], [0.0199, -1.8639, -2.1093], [-1.8244, -11.2342, -2.1183], [-5.619, -9.3661, -8.2194], [-3.7386, -9.3528, -10.2961], [-5.6223, -7.4946, -10.3058], [-9.3644, -1.8693, -0.0176], [-7.4904, -1.8717, -2.0486], [-9.3913, -11.2342, -2.1005], [-1.8818, -5.6171, -8.2605], [0.0092, -5.6171, -10.3053], [-1.8753, -14.9806, -10.3019], [1.8865, -5.6171, -8.2438], [3.7428, -5.6171, -10.3142], [1.8825, -14.9676, -10.2968], [-5.6279, -5.6171, -8.2494], [-3.7519, -5.6171, -10.3127], [-5.6223, -14.9738, -10.3058], [-3.719, -11.2342, -8.1898], [-0.0675, -11.2342, -8.1517], [3.7806, -11.2342, -8.2857], [-5.6287, -9.3721, -4.1071], [-3.7584, -7.4842, -8.25], [-1.8524, -9.3895, -4.2047], [0.01, -7.4759, -8.2546], [1.9189, -9.2403, -4.0486], [3.7439, -7.4975, -8.2467], [-7.4817, -7.4862, 0.0155], [-5.6048, -5.6171, -4.1174], [-3.7584, -3.75, -8.25], [-3.7409, -7.4926, -0.0023], [-1.8843, -5.6171, -4.1279], [0.01, -3.7583, -8.2546], [-0.0025, -7.4854, 0.0001], [1.8839, -5.6171, -4.1146], [3.7439, -3.7367, -8.2467], [-7.4817, -3.748, 0.0155], [-5.6287, -1.8621, -4.1071], [-3.7409, -3.7416, -0.0024], [-1.8524, -1.8447, -4.2047], [-0.0025, -3.7488, 0.0001], [1.9189, -1.9939, -4.0486], [-7.4872, 0.0, 0.0077], [-3.7369, 0.0, -0.0071], [-0.0003, 0.0, -0.0251], [-1.7445, -11.2342, -6.1041]]}}}}, "for reference, copper's vacancy, calculated alike": {"migration barrier, eV": {"r²SCAN": 0.81, "PBEsol": 0.82, "RPBE": 0.69}, "activation energy, with its formation, eV": {"r²SCAN": 1.96, "PBEsol": 2.07, "RPBE": 1.68}}, "doubts": ["Some of these results are doubtful; see the notes after them."], "notes_on_the_results": {"doubts": ["The search found other magnetic states, lower by up to 0.34 eV in r²SCAN, 0.05 eV in PBEsol and 0.10 eV in RPBE. Their energies are used, but their structures weren't relaxed again. r²SCAN tends to overstate metals' magnetism."]}, "run_times": ["r²SCAN relaxation of the crystal, and its stresses in each functional, in our DFT code (4 atoms): 86 s on 16 vCPUs (AMD EPYC).", "r²SCAN relaxation in our DFT code, 8 runs (107 to 108 atoms): 15 to 63 s each on 16 vCPUs (AMD EPYC).", "r²SCAN single point, with a search for lower electronic states, in our DFT code (108 atoms): 1,029 s on 16 vCPUs (AMD EPYC).", "PBEsol single point, with a search for lower electronic states, in our DFT code (108 atoms): 137 s on 16 vCPUs (AMD EPYC).", "RPBE single point, with a search for lower electronic states, in our DFT code (108 atoms): 148 s on 16 vCPUs (AMD EPYC).", "r²SCAN vibrations in our DFT code, 5 runs (107 to 108 atoms): 14 to 406 s each on one H200.", "search for forms and paths on a learned potential (107 atoms): 1,032 s on 16 vCPUs (AMD EPYC).", "r²SCAN single points on proposed structures in our DFT code, 5 runs (107 atoms): 132 to 145 s each on 16 vCPUs (AMD EPYC).", "r²SCAN climbing-image elastic band in our DFT code, 6 runs (107 atoms): 15 to 20 s each on one H200.", "r²SCAN single point, with a search for lower electronic states, in our DFT code, 12 runs (107 atoms): 25 to 41 s each on one H200.", "PBEsol single point, with a search for lower electronic states, in our DFT code, 12 runs (107 atoms): 12 to 24 s each on one H200.", "RPBE single point, with a search for lower electronic states, in our DFT code, 12 runs (107 atoms): 11 to 21 s each on one H200."]}